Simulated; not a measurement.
{"property": "local vibrational modes of a defect", "host": "bixbyite In₂O₃", "formula": "In2O3", "defect": "W on a site of In paired with an interstitial O", "symbol": "W_In–O_i", "charge": "+3", "space_group_of_the_host": "Ia-3", "series": ["Local modes of an interstitial O paired with another defect, in bixbyite In₂O₃", "Local modes of W_In–O_i in bixbyite In₂O₃, by charge", "Local modes of W_In–O_i(+3) across hosts"], "method": "Every value is calculated by DFT, and not measured, in the plane-wave PAW program VASP 6.6.1, and is in the meta-GGA r²SCAN unless it's under another method's name. The cell has 80 sites, on the lattice of r²SCAN in our DFT code, with one mean-value k-point, a cutoff of 500 eV and the PAW files In_d, O_GW_new and W_sv_GW. Its charge has a uniform background, and its forces no correction for that. Each run began with a rough one in PBEsol, from neutral atoms, whose mismatch in charge can set off a BRMIX warning there. The form and spin that it starts from were the lowest at this charge in HSE06, in a search of many sites, shapes and spins in our DFT code, on an earlier build, in which this charge is stable for some Fermi levels. That leaves out states whose carrier spreads into the host's bands. Such a search misses a lower form in about 4% of cases. r²SCAN relaxed that start, and moved the light atom (O#1) by ±0.02 Å along three axes. The other force constants began as the perfect supercell's in r²SCAN, with guessed springs for new bonds. Those that a local mode needs were then calculated, by further moves along it, until at least 95% of it lay along calculated moves. That analysis is by our own code. To compare methods, the screened hybrid HSE06 and the GGAs PBEsol and RPBE were each set to relax the defect in that cell, and to move it there along the highest of those modes, up to three (only the highest of a degenerate set), allowing for a small change in their shape. All keep that one lattice. Each method's own would change its values. There is no dispersion term, spin–orbit coupling, temperature or zero-point expansion of the lattice.", "lab_check": "For modes of heavier atoms, r²SCAN passed a check against 45 measured lines in semiconductors, with none in an oxide. It found no mode for one. Its harmonic values of the rest were 2.0% off on average and 9% at worst, and its changes between defects in one host were 8% off, with the right sign in 269 of the 270 that were over 3%. HSE06 was about 2% off, and PBEsol and RPBE 3 to 4% too low. Over both H and heavier atoms, 45 isotope shifts were 4.6% off. Most of the measured lines were read in abstracts, reviews and tables, and no mode in a gap of the host's bands was among them.", "known_error": "In 95 defects in oxides, nitrides and other crystals with wide gaps, a cell of about twice this size changed local modes by 0.5% on average and 2.6% at most, but for one that relaxed otherwise. A 2×2×2 k-mesh changed those of about 120 defects by 0.2% on average and 3% at most. Harder PAW files at 950 eV changed 115 defects' modes by 0.5% on average and 7% at most. Moving every atom changed three defects' by at most 0.2%. A mode near a band's edge can count as local in one cell and not in another, and one can be missed if it's weakly localised, above all in a gap, or if it lies mostly on a displaced neighbour. Under 1,000 cm⁻¹ HSE06's values, which come from its forces, are now and then rough. ", "definitions": "A local mode here lies outside the perfect crystal's phonon bands (over 1% above their top, or in a gap and 2.5% clear of them), and has at least 30% of its kinetic energy on the light atoms and their neighbours. The defect's other atoms may have modes of their own, which are given apart, and only where they were calculated and lie over 2% above the bands. The point group is that of the atoms within about 3 Å of the defect, to 0.05 Å. Modes that it makes degenerate are given as one, at their mean, since the cell's shape and its k-points can split them, and can lower the point group too. Wavenumbers are harmonic unless they're called anharmonic, and are for each element's commonest isotope. Whether a mode shows in infrared absorption or Raman scattering isn't calculated. A light atom's force constants and own wavenumbers are with every other atom held, along its three principal axes, and aren't lines of a spectrum. Its quartiles are those of the wavenumbers among which its kinetic energy along that axis is shared once all atoms move. Inside the host's bands these are rough, since they rest mostly on the perfect crystal's force constants, and are no sharp lines. A small v is a vacancy.", "notes": ["The perfect host's force constants were calculated with the PAW file In_d_GW in place of In_d."], "structure_in_r²SCAN": {"shape": "One O lies between the sites, with 1 O at 1.46 Å, 1 W at 2.01 Å and 1 In at 2.22 Å. One W lies on a 6-fold site of In, with 7 O at 1.86 to 2.07 Å. Those two atoms are 2.01 Å apart. Of the host's other atoms, these have drawn apart: In–O from 2.21 to 3.03 Å.", "point_group": "C1", "atoms_Å": {"O#1": "0.000 0.000 0.000", "O#2": "-0.856 1.186 -0.017", "W#3": "-1.434 -0.225 -1.386", "In#4": "1.364 0.123 1.752"}, "largest_force_left_eV/Å": 0.006}, "electrons_in_r²SCAN": {"net_spin_μB": 0, "least_gap_within_one_spin_at_the_k_point_eV": 2.62, "energies_of_other_net_spins_above_it_unrelaxed_eV": {"2 μB": 2.61}}, "top_of_the_host's_phonon_bands_in_r²SCAN": "628 cm⁻¹, from the force constants of a perfect cell of 160 sites. Those lack the long-range field of the longest longitudinal optical waves, which may lie higher, or in a gap. Without that field a gap among the optical bands can also close, and a mode in it then isn't listed.", "local_modes": [{"r²SCAN_wavenumber_cm⁻¹": 920, "degeneracy": 1, "lies": "47% above the host's phonon bands", "motion": "It mainly stretches O#2–O#1.", "shares_of_its_kinetic_energy": {"O#2": 0.5, "O#1": 0.48}, "moves_for_a_longest_of_1": {"O#1": "0.66 -0.71 0.17", "O#2": "-0.49 0.86 0.13"}, "changes_of_bonds_with_those_moves": {"O#1–O#2": 1.95, "O#1–W#3": 0.53, "O#1–In#4": -0.5}, "direction_of_O#1's_move": "10° from a ⟨110⟩ direction", "isotopes_in_r²SCAN": [{"change": "¹⁸O in place of ¹⁶O at O#1", "wavenumber_cm⁻¹": 896, "shift_cm⁻¹": -24.5}, {"change": "¹⁸O in place of ¹⁶O at O#2", "wavenumber_cm⁻¹": 895, "shift_cm⁻¹": -25.3}], "by_method_cm⁻¹": {"r²SCAN": 920, "HSE06": 1013, "PBEsol": 911, "RPBE": 886}, "methods'_range_as_%_of_their_mean": 13.6}], "modes_above_the_bands_on_the_defect's_other_atoms": [{"r²SCAN_wavenumber_cm⁻¹": 758, "atom_with_the_largest_share": "O (52%), 2.5 Å from the nearest light atom, with W at 1.86 Å, In at 2.39 Å, In at 2.39 Å, In at 2.48 Å, O at 2.51 Å, O at 2.60 Å, O at 2.64 Å, O at 2.79 Å, O at 2.96 Å and O at 2.96 Å"}, {"r²SCAN_wavenumber_cm⁻¹": 659, "atom_with_the_largest_share": "O (17%), 2.6 Å from the nearest light atom, with W at 1.93 Å, In at 2.23 Å, In at 2.32 Å, In at 2.40 Å, O at 2.53 Å, O at 2.58 Å and O at 2.60 Å"}, {"r²SCAN_wavenumber_cm⁻¹": 642, "atom_with_the_largest_share": "O (12%), 2.8 Å from the nearest light atom, with In at 2.11 Å, In at 2.14 Å, In at 2.20 Å and In at 2.21 Å"}], "light_atoms_in_r²SCAN": [{"atom": "O#1", "neighbours_Å": {"O#2": 1.462, "W#3": 2.007, "In#4": 2.224}, "principal_axes": [{"axis": "-0.76 0.54 -0.37", "force_constant_eV/Å²": 29.7, "own_wavenumber_cm⁻¹": 710, "quartiles_cm⁻¹": [540, 630, 920]}, {"axis": "0.27 0.77 0.59", "force_constant_eV/Å²": 15.4, "own_wavenumber_cm⁻¹": 512, "quartiles_cm⁻¹": [210, 530, 610]}, {"axis": "0.60 0.34 -0.72", "force_constant_eV/Å²": 5.49, "own_wavenumber_cm⁻¹": 306, "quartiles_cm⁻¹": [220, 230, 360]}]}], "bonds_by_method_Å": {"O#1–O#2": {"r²SCAN": 1.462, "HSE06": 1.429, "PBEsol": 1.455, "RPBE": 1.474}}, "host_crystal": {"primitive_cell_Å": ["5.0785 5.0785 5.0785", "5.0785 -5.0785 -5.0785", "-5.0785 5.0785 -5.0785"], "supercell_matrices": {"80 sites": [[1, 0, 1], [0, 1, 1], [-1, -1, 0]]}}, "run_times": ["r²SCAN relaxation, force constants and local modes, in VASP, in the small cell (81 atoms): 2,825 s on 16 vCPUs (AMD EPYC).", "HSE06 relaxation and displacements, in VASP, in the small cell (81 atoms): 3,940 s on 32 vCPUs (AMD EPYC).", "PBEsol relaxation and displacements, in VASP, in the small cell (81 atoms): 445 s on 16 vCPUs (AMD EPYC).", "RPBE relaxation and displacements, in VASP, in the small cell (81 atoms): 720 s on 16 vCPUs (Intel Xeon).", "r²SCAN single point at another spin, in VASP, in the small cell (81 atoms): 373 s on 16 vCPUs (AMD EPYC)."]}